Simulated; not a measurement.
{"reaction": "CoCp(CO)2 + SiF(OSiH3)3 → CoF(CO)2 + Si(OSiH3)3(cyclo[CHCHCHCHCH])", "site": "SiF(OSiH3)3 stands for a fluoride. The surface is silica.", "what": "Exchange. It breaks Co–C and Si–F, and makes Co–F and Si–C.", "abbreviations": {"Cp": "cyclopentadienyl, C5H5"}, "about": "In area-selective deposition, unwanted growth often starts at a few sites or flaws of the surface that should stay bare. This is one first reaction at such a site, of a precursor, a fragment of one, an inhibitor, a co-reactant or a by-product. The second reactant is a small molecule that stands for one site of a surface, and its other groups only cap the bonds that would go on into the solid. It's free in the gas, so it lacks the solid's stiffness, crowding and neighbouring sites, and a cap that bends round and binds can set a value or a trend. Each molecule is taken as a monomer, though some dimerise, as many of Al's do. The entropies and rates are those of two free molecules, so they don't give a chance of sticking to a surface. The reaction was listed by rule, so the same pair may react faster in another way, and its molecules may never have been made. A complex may be held by a cap, and needn't be the lowest. Formulas show which atoms were joined at the start, and no multiple bonds.", "method": {"program": "PySCF 2.15.1, in Gaussian basis sets with density fitting. Elements beyond Kr have scalar-relativistic core potentials, and lighter ones no relativity.", "search": "The learned potential OrbMol-v2 searched each molecule's shapes, conformers and spins. It sought the path from random guesses with the bonds half made, and by drawing the free molecules together, and followed each saddle down on both sides. Isomers of one complex are taken to interconvert freely.", "structures": "The lowest few forms of each molecule and the lowest path's saddles were relaxed in ωB97X-D3(BJ), in def2-TZVP with def2-SVP on C and H. So were that path's intermediates, and the reactants' complex and the deepest one where the potential binds them by over 34 kJ/mol, in one whole spin. That functional also gave the harmonic vibrations (by finite differences), the dipoles, the Mayer bond orders and the Hirshfeld charges, whose free atoms are spherical, spin-restricted Hartree–Fock ones.", "energies": "Single points on those structures in def2-TZVPD, with no counterpoise correction. ωB97M-V is the main method, and each molecule has the spin that is lowest in it. Open shells are unrestricted, and so is a singlet saddle, pair's complex or molecule with a partly filled d shell, where ωB97X-D3(BJ) finds that lower. Those states were tested for stability only in that functional, from which the others start. The d⁰ molecules of Cr, Ru and Os were tested too, unless a doubt says otherwise, but are taken as open shells only where all four functionals prefer that by 8 kJ/mol or more, since exact exchange favours it. Other singlet molecules are restricted and untested. r²SCAN has no exact exchange, and usually puts barriers too low. Spin–orbit coupling is left out, but for the levels of free O, OH and halogen atoms, which are from separate first-order PBE0 runs in our DFT code.", "thermal_terms": "Ideal gases at 1 bar, of rigid rotors with unscaled harmonic vibrations, each in one conformer. The entropy of modes under about 100 cm⁻¹ is damped by Grimme's formula. All the methods share these terms.", "rates": "Transition-state theory from the free reactants over each saddle, with Eckart's tunnelling. That is in series with their meeting, as hard spheres 5 Å across, and with the products' parting, by detailed balance with such a meeting (or for a single product, with its falling apart at kT/h). They're forward rates, in the limit of high pressure, with any complex in a steady state. An error of 10 kJ/mol changes one eightfold at 300 °C. The shared entropies' error can be tenfold too, and isn't in the spread."}, "known_errors": ["Against measurements on small molecules, ωB97M-V missed three of our five marks. Its reaction enthalpies are off by 7 kJ/mol on average (8%) in 27 cases with no transition metal, which passed, and by 20 (24%) in 14 with one, which missed. Its 16 rates of abstraction are off threefold on average, which passed. Its 12 other rates are off twentyfold, and their changes between like cases by 106%, which missed. The worst are its only two of transition metals: Ti(NMe2)4 with NH3 is ten million times too slow, for no known reason, and Fe(CO)4 with H2, which changes spin, 20,000 times too fast. Its 20 activation energies are off by 7 kJ/mol (42%), which missed. In that order CCSD(T), which lacks that Ti case, is off by 6%, 16%, elevenfold, eightfold and 21%. Four more cases have no calculated rate. Nearly all the rates are of silanes and germanes, and none is of Mo, W, Ru, Rh or Ir, nor of an exchange between centres, a silylation, an addition to an oxo or a transfer of O.", "In 47 random cases with a rate, most of them small, a separate search from other random starts gave one over ten times higher in 1 (2%), by 300,000 times, and over ten times lower in 2.", "DFT refines only the potential's lowest saddle for a stage, unless that fails. ", "No site's model was checked against a measurement on a surface. So a small difference between two sites may be chance."], "molecules": {"CoCp(CO)2": {"spin": "singlet", "reacting_bonds": ["Co–C 2.06 Å, order 0.51; summed over that group's 5 donor atoms, 2.08"], "charges_e": ["Co -0.00"], "dipole_D": 2.05, "symmetry_number": 1}, "SiF(OSiH3)3": {"spin": "singlet", "reacting_bonds": ["Si–F 1.58 Å, order 1.22"], "charges_e": ["Si +0.63"], "dipole_D": 2.32, "symmetry_number": 3}, "CoF(CO)2": {"spin": "triplet", "reacting_bonds": ["Co–F 1.80 Å, order 0.74"], "charges_e": ["Co +0.25"], "dipole_D": 3.99, "symmetry_number": 2}, "Si(OSiH3)3(cyclo[CHCHCHCHCH])": {"spin": "singlet", "reacting_bonds": ["Si–C 1.87 Å, order 0.98"], "charges_e": ["Si +0.56"], "dipole_D": 0.71, "symmetry_number": 1}}, "reaction_enthalpy_at_298_K_kJ_mol": {"ωB97M-V": 206.0, "PW6B95-D3(BJ)": 219.4, "PBE0-D3(BJ)": 211.1, "r²SCAN-D4": 264.7, "range": "58.7 kJ/mol, 26% of their mean size", "signs": "agree"}, "of_which_zero_point_kJ_mol": -10.6, "reaction_entropy_at_298_K_J_mol_K": 30.4, "ωB97M-V_reaction_free_energy_at_1_bar_kJ_mol": {"100 °C": 194.8, "200 °C": 191.7, "300 °C": 188.6, "400 °C": 185.5}, "paths": [{"whole_spin": "singlet", "tries": 124, "path": "The lowest found. A lower one may exist.", "stages": [{"imaginary_mode_cm-1": "43i", "enthalpy_over_the_free_reactants_at_298_K_kJ_mol": {"ωB97M-V": 189.9, "PW6B95-D3(BJ)": 194.2, "PBE0-D3(BJ)": 201.7, "r²SCAN-D4": 197.8, "range": "11.8 kJ/mol, 6% of their mean size", "signs": "agree"}, "of_which_zero_point_kJ_mol": 1.5, "entropy_at_298_K_J_mol_K": -237.9, "parting": ["Co–C 2.05 Å, order 0.48; summed over that group's 5 donor atoms, 2.18", "Si–F 1.78 Å, order 0.71"], "forming": ["Co–F 2.23 Å, order 0.20", "Si–C 1.96 Å, order 0.83"], "charge_on_the_first_reactants_atoms_e": 0.46, "structure_Å": "Co 0.00 0.00 0.00; C -1.48 -0.66 1.35; H -1.34 -1.50 2.03; C -2.26 -0.74 0.08; H -3.34 -0.92 0.24; C -1.95 0.61 -0.50; H -2.27 0.92 -1.49; C -1.37 1.46 0.46; H -1.14 2.51 0.34; C -1.09 0.66 1.63; H -0.61 1.01 2.54; C 0.80 0.64 -1.49; O 1.25 1.06 -2.44; C 1.55 -0.48 0.84; O 2.48 -0.77 1.42; F -0.20 -2.16 -0.50; Si -1.79 -2.07 -1.29; O -2.03 -3.68 -0.97; Si -1.14 -4.76 -0.12; H -0.93 -4.30 1.28; H -1.91 -6.03 -0.08; H 0.18 -5.03 -0.74; O -3.33 -1.86 -2.03; Si -4.53 -2.94 -2.25; H -4.12 -4.11 -3.06; H -5.63 -2.24 -2.97; H -5.07 -3.42 -0.95; O -0.98 -1.51 -2.64; Si -1.68 -1.07 -4.06; H -0.55 -0.72 -4.97; H -2.51 0.16 -3.91; H -2.47 -2.14 -4.70"}, {"saddle_between": "an intermediate with both the old and the new bonds and the products' complex, by descents in DFT", "imaginary_mode_cm-1": "48i", "enthalpy_over_the_free_reactants_at_298_K_kJ_mol": {"ωB97M-V": 196.3, "PW6B95-D3(BJ)": 205.7, "PBE0-D3(BJ)": 206.4, "r²SCAN-D4": 195.0, "range": "11.4 kJ/mol, 6% of their mean size", "signs": "agree"}, "of_which_zero_point_kJ_mol": 1.0, "entropy_at_298_K_J_mol_K": -228.2, "parting": ["Co–C 2.04 Å, order 0.51; summed over that group's 5 donor atoms, 2.36", "Si–F 1.96 Å, order 0.46"], "forming": ["Co–F 2.00 Å, order 0.38", "Si–C 1.92 Å, order 0.91"], "charge_on_the_first_reactants_atoms_e": 0.42, "structure_Å": "Co 0.00 0.00 0.00; C -1.84 0.90 0.23; H -2.65 0.49 0.83; C -1.61 0.53 -1.12; H -2.18 -0.20 -1.70; C -0.45 1.24 -1.56; H 0.03 1.14 -2.54; C 0.00 2.02 -0.48; H 0.91 2.63 -0.51; C -1.06 2.15 0.59; H -1.67 3.06 0.46; C 1.67 -0.46 -0.56; O 2.71 -0.70 -0.95; C -0.51 -1.70 0.40; O -0.90 -2.73 0.68; F 0.46 0.55 1.86; Si -0.40 2.22 2.39; O -1.15 3.70 2.74; Si -0.68 4.88 3.75; H 0.39 5.73 3.15; H -1.86 5.75 4.02; H -0.19 4.35 5.05; O -1.13 1.30 3.54; Si -2.57 0.65 3.89; H -3.69 1.52 3.42; H -2.69 0.45 5.36; H -2.73 -0.67 3.22; O 1.15 2.74 2.68; Si 2.60 1.98 2.58; H 2.92 1.60 1.18; H 2.71 0.79 3.46; H 3.62 2.98 3.01"}], "lowest_complexes_found": [{"what": "the products' complex", "enthalpy_over_the_free_reactants_at_298_K_kJ_mol": {"ωB97M-V": 166.2, "PW6B95-D3(BJ)": 178.2, "PBE0-D3(BJ)": 175.7, "r²SCAN-D4": 171.9, "range": "12.0 kJ/mol, 7% of their mean size", "signs": "agree"}, "entropy_at_298_K_J_mol_K": -224.6, "parting": ["Co–C 2.11 Å, order 0.57; summed over that group's 5 donor atoms, 1.11", "Si–F 2.54 Å, order 0.08"], "forming": ["Co–F 1.87 Å, order 0.49", "Si–C 1.88 Å, order 0.96"], "other_bonds_between_the_two": ["Co–Si 2.76 Å, order 0.22", "Co–H 1.69 Å, order 0.28"], "charge_on_the_first_reactants_atoms_e": 0.21}, {"what": "an intermediate with both the old and the new bonds", "enthalpy_over_the_free_reactants_at_298_K_kJ_mol": {"ωB97M-V": 188.6, "PW6B95-D3(BJ)": 197.9, "PBE0-D3(BJ)": 199.3, "r²SCAN-D4": 188.6, "range": "10.7 kJ/mol, 6% of their mean size", "signs": "agree"}, "entropy_at_298_K_J_mol_K": -226.4, "parting": ["Co–C 2.04 Å, order 0.50; summed over that group's 5 donor atoms, 2.35", "Si–F 1.88 Å, order 0.54"], "forming": ["Co–F 2.02 Å, order 0.35", "Si–C 1.92 Å, order 0.90"], "charge_on_the_first_reactants_atoms_e": 0.44}]}, {"whole_spin": "triplet", "tries": 320, "path": "The lowest found. A lower one may exist.", "stages": [{"saddle_between": "the reactants' complex and an intermediate with both the old and the new bonds, by descents on the potential, whose saddle is like this one", "imaginary_mode_cm-1": "64i", "enthalpy_over_the_free_reactants_at_298_K_kJ_mol": {"ωB97M-V": 134.4, "PW6B95-D3(BJ)": 147.8, "PBE0-D3(BJ)": 152.5, "r²SCAN-D4": 199.6, "range": "65.2 kJ/mol, 41% of their mean size", "signs": "agree"}, "of_which_zero_point_kJ_mol": -5.2, "entropy_at_298_K_J_mol_K": -208.1, "parting": ["Co–C 2.23 Å, order 0.33; summed over that group's 5 donor atoms, 0.76", "Si–F 1.69 Å, order 0.93"], "forming": ["Co–F 3.04 Å, order 0.03", "Si–C 2.04 Å, order 0.79"], "other_bonds_between_the_two": ["Co–O 2.10 Å, order 0.28"], "charge_on_the_first_reactants_atoms_e": 0.34, "spin_on_them": 1.96, "structure_Å": "Co 0.00 0.00 0.00; C -0.76 0.28 2.50; H 0.00 0.00 3.23; C -1.43 -0.64 1.58; H -1.32 -1.73 1.57; C -2.33 0.09 0.81; H -3.02 -0.32 0.07; C -2.22 1.52 1.16; H -3.17 2.05 1.30; C -1.26 1.54 2.29; H -0.96 2.45 2.81; C 1.79 -0.53 0.30; O 2.85 -0.90 0.48; C -0.28 -0.54 -1.84; O -0.45 -0.80 -2.92; F -2.19 1.59 -1.38; Si -1.46 2.68 -0.33; O -1.26 3.90 0.84; Si -1.45 5.52 0.64; H -2.81 5.87 0.16; H -1.27 6.11 1.99; H -0.43 6.12 -0.26; O 0.12 2.05 -0.42; Si 1.47 2.90 0.05; H 1.42 4.28 -0.46; H 2.62 2.18 -0.55; H 1.61 2.87 1.52; O -1.60 3.86 -1.52; Si -1.88 3.72 -3.13; H -1.62 5.05 -3.74; H -3.29 3.34 -3.43; H -0.96 2.73 -3.76"}, {"imaginary_mode_cm-1": "79i", "enthalpy_over_the_free_reactants_at_298_K_kJ_mol": {"ωB97M-V": 126.4, "PW6B95-D3(BJ)": 143.6, "PBE0-D3(BJ)": 146.6, "r²SCAN-D4": 191.5, "range": "65.1 kJ/mol, 43% of their mean size", "signs": "agree"}, "of_which_zero_point_kJ_mol": -5.1, "entropy_at_298_K_J_mol_K": -194.1, "parting": ["Co–C 2.41 Å, order 0.22; summed over that group's 5 donor atoms, 0.43", "Si–F 2.50 Å, order 0.15"], "forming": ["Co–F 1.95 Å, order 0.45", "Si–C 1.89 Å, order 0.97"], "charge_on_the_first_reactants_atoms_e": 0.33, "spin_on_them": 1.91, "structure_Å": "Co 0.00 0.00 0.00; C -2.95 -1.09 0.07; H -3.91 -1.13 0.60; C -1.77 -1.32 0.97; H -1.65 -0.84 1.94; C -0.98 -2.30 0.43; H -0.09 -2.74 0.90; C -1.62 -2.80 -0.80; H -1.20 -3.58 -1.44; C -2.78 -2.14 -0.99; H -3.47 -2.27 -1.82; C 1.18 0.01 1.55; O 1.82 0.05 2.48; C 1.10 -0.85 -1.27; O 1.77 -1.43 -1.98; F -1.21 1.33 0.76; Si -2.96 0.56 -0.85; O -1.53 0.67 -1.68; Si -1.34 0.58 -3.32; H -1.69 -0.77 -3.82; H 0.10 0.83 -3.58; H -2.15 1.62 -4.00; O -3.56 1.86 -0.11; Si -3.07 2.93 1.07; H -2.91 2.29 2.40; H -1.93 3.78 0.67; H -4.25 3.84 1.19; O -4.05 0.31 -2.06; Si -5.33 1.24 -2.54; H -4.88 2.61 -2.90; H -6.35 1.32 -1.47; H -5.92 0.58 -3.73"}]}], "rates": {"whole_spin": "triplet", "°C": [100, 200, 300, 400], "log10_rate_constant_cm3_per_molecule_and_s": {"ωB97M-V": [-36.9, -31.9, -29.1, -27.1], "PW6B95-D3(BJ)": [-38.8, -33.4, -30.3, -28.1], "PBE0-D3(BJ)": [-38.7, -33.9, -30.7, -28.5], "r²SCAN-D4": [-45.5, -39.1, -35.0, -32.1], "range": [8.6, 7.2, 5.9, 5.0]}, "ωB97M-V_log10_chance_per_collision": [-27.3, -22.3, -19.5, -17.6], "ωB97M-V_limited_at_300_°C_by": "a saddle", "ωB97M-V_tunnelling_factor_at_the_highest_saddle": [1.0, 1.0, 1.0, 1.0]}, "doubts": ["Some of these results are doubtful; see the notes after them."], "notes_on_the_results": {"doubts": ["The highest saddle is also held by another of the model's groups (Co–O 2.10 Å, order 0.28). Unless that is a neighbouring group of the site itself, a surface may not offer it, so the saddle may lie too low.", "The rate is the triplet path's, which the reactants in their lowest spins can reach only by a change of spin. That crossing wasn't calculated, and can make it far slower.", "The singlet path, which the reactants enter with no crossing, gives a log10 rate constant of -36.0 at 300 °C in ωB97M-V, which is what would remain if they never crossed on the way in."]}, "run_times": ["search over shapes, conformers and spins, with the learned potential OrbMol-v2, 3 runs (6 to 17 atoms): 27 to 104 s each on 4 vCPUs (AMD EPYC, Intel Xeon).", "ωB97X-D3(BJ) relaxations and vibrations, and single points in four functionals, in PySCF (15 atoms): 2,814 s on 8 vCPUs (AMD EPYC).", "ωB97X-D3(BJ) relaxations and vibrations, and single points in four functionals, in PySCF, 3 runs (6 to 26 atoms): 857 to 2,737 s each on 16 vCPUs (AMD EPYC).", "search over shapes, conformers and spins, with the learned potential OrbMol-v2 (26 atoms): 172 s on 16 vCPUs (AMD EPYC).", "search for a reaction's path, with the learned potential OrbMol-v2, 3 runs (32 atoms): 1,317 to 3,340 s each on 16 vCPUs (AMD EPYC, Intel Xeon).", "ωB97X-D3(BJ) saddle search and vibrations, and single points in four functionals, in PySCF, 4 runs (32 atoms): 7,728 to 26,556 s each on 32 vCPUs (AMD EPYC, Intel Xeon).", "ωB97X-D3(BJ) relaxation of a complex, its vibrations, and single points in four functionals, in PySCF, 2 runs (32 atoms): 10,475 to 20,057 s each on 32 vCPUs (AMD EPYC, Intel Xeon)."]}